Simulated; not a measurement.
{"formula": "Fr2Pt3Te4", "space_group": "Fmmm", "property": "Bader charges", "method": {"name": "r²SCAN+rVV10, with Bader's analysis of the density", "program": "our DFT code", "known_error": "In our tests on over 100 crystals, our DFT code's and VASP's mean charges of an element differed by 0.01 e in the median, and by about 0.3 e at most, in perchlorates, where our DFT code's match a calculation with all the electrons."}, "notes": ["A Bader charge is not an oxidation state: in a salt it's usually smaller, and in an alloy it also counts how the atoms share the space.", "Our own script averages the atoms' charges, and gives any maximum of the density on a bond between two like atoms of a non-metal or metalloid to those atoms.", "The values leave out spin–orbit coupling.", "The remaining notes are on the crystal's structure and ground state.", "Nearly all the compounds of Fr from which the hull is built are copies of like elements' compounds, so a missing competing phase is likelier than usual.", "The gap in r²SCAN+rVV10 is typically 20 to 30% too narrow, by our tests."], "values": {"mean_charges_e": {"Fr": 0.79, "Pt": -0.46, "Te": -0.04}, "mean_basin_volumes_Å3": {"Fr": 41.7, "Pt": 25.4, "Te": 36.3}}, "structure": {"cell": {"a": 6.99, "b": 12.182, "c": 14.314}, "sites": [["Fr", "8i", 0, 0, 0.3601], ["Pt", "4a", 0, 0, 0], ["Pt", "8e", 0.25, 0.25, 0], ["Te", "16m", 0, 0.1664, 0.1175]], "relaxed_in": "r²SCAN+rVV10", "starting_structure": "a guess, made by putting other elements into another crystal's structure, with its cell estimated from like compounds, by learned potentials and a fit to DFT's volumes"}, "ground_state": {"method": "r²SCAN+rVV10", "program": "our DFT code", "energy_above_hull_meV_per_atom": 3, "magnetic_order": "none"}, "run_times": {"this_property": ["Our DFT code, r²SCAN+rVV10 single point with Bader charges (9 atoms, 160 k-points): 24 s on 4 vCPUs (AMD EPYC)."]}}